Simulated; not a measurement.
{"material": "F-43m TiCoSb(110) on P2₁/c As₂Se₃(010)", "family": "junctions of semiconductors and insulators", "design": {"substrate": "As2Se3", "film": "TiCoSb", "fit": 1}, "method": "One abrupt interface between two stoichiometric slabs in vacuum, at 0 K, with the film strained to the substrate. Indices are on the axes of each space group's standard setting. Each crystal was relaxed beforehand in r²SCAN+rVV10 in VASP. The learned potential PET-MAD ranked its faces and endings, and with D3 chose the arrangement, and but for magnetic metals and some other magnets set the film's thinning and inner displacements and each slab's far face, which DFT holds as they are. r²SCAN+rVV10 in our DFT code (PAW, 480 eV, dipole correction) relaxed up to 6 Å on each side of the interface, and the same atoms of each slab alone, for up to three pairs of endings. The values are those of the pair with the highest work of separation less the cost of its two cuts, which is the potential's less what the bare slabs gain in DFT. Band edges are those of the unstrained bulk crystals in HSE06, plus any spin–orbit shift from r²SCAN in VASP, lined up by the atoms' potentials in each slab's middle, and followed to the interface along any field there.", "check_against_measurements": {"summary": "The valence offsets were compared with published measurements on 103 pairs, whatever face was measured, and the conduction offsets on 40, many of them derived from measured gaps. They were 0.91 and 0.93 eV off (root mean square). Half of the valence offsets were within 0.38 eV, but 19 missed by over 1 eV, and the worst by 3.9 eV. Sorted afterwards, those with a face that is said to be made neutral by a partly filled plane, or with a warning of a field, did no better than predicting no change, and those with a gap of over 6 eV were about 1.2 eV off. The work and the dipole are unchecked. About a fifth of the library was added after this comparison: most of its magnets, ordered alloys and semimetals, every crystal of over 24 atoms, and those with Pr, Nd or a noble gas.", "properties": {"valence offset": {"bar": "missed, with a mean error in a change of 0.92 eV, against a bar of 0.35 and 1.76 for predicting no change", "least_change_taken_as_resolved": "0.95 eV"}, "conduction offset": {"bar": "missed, with a mean error in a change of 0.70 eV, against a bar of 0.35 and 1.42 for predicting no change", "least_change_taken_as_resolved": "0.95 eV"}}}, "known_limit": "Our DFT code often warns that a k-mesh, which is shifted off Γ, lacks the crystal's symmetry. For 107 bulk crystals with that warning, the HSE06 gaps were within 0.1 eV of VASP's. Its effect on the slabs is untested.", "warnings": ["Nothing tests how far the two crystals would react in time, or whether this interface could be grown. Other faces, endings or oxygen contents can give very different values."], "caution": "Some of these results are doubtful; see the notes after them.", "substrate": {"formula": "As2Se3", "space_group": "P2_1/c", "lattice_lengths_A": [4.306, 9.982, 12.828], "face": "(010)", "cells_in_the_ending": 1, "outer_planes_before_relaxing": "Se₂, As₂Se at 1.0 Å, As₂Se at 2.2 Å, Se₂ at 3.0 Å", "on_the_relaxed_bare_face": "each element's outermost atom lies at a depth of 0.0 Å for Se and 0.8 Å for As", "hse06_gap_eV": 1.96, "r2scan_rvv10_gap_without_spin_orbit_coupling_eV": 1.47, "spin_orbit_coupling_included": true, "bare_ionisation_energy_eV": 5.66, "bare_electron_affinity_eV": 3.7}, "film": {"formula": "TiCoSb", "space_group": "F-43m", "lattice_lengths_A": [5.84, 5.84, 5.84], "face": "(110)", "cells_in_the_ending": 1, "outer_planes_before_relaxing": "TiCoSb, TiCoSb at 2.1 Å", "on_the_relaxed_bare_face": "each element's outermost atom lies at a depth of 0.0 Å for Sb, 0.3 Å for Ti and 0.4 Å for Co", "note": "The lattice lengths are the unstrained crystal's, and the bare levels the strained film's.", "hse06_gap_eV": 1.4, "r2scan_rvv10_gap_without_spin_orbit_coupling_eV": 1.21, "spin_orbit_coupling_included": true, "bare_ionisation_energy_eV": 4.95, "bare_electron_affinity_eV": 3.55}, "fit": "2 cells of TiCoSb(110) on 1 of As₂Se₃(010), with [1-10] along [100], in 52.2 Å² and 116 atoms; the film is strained by +4.6% and +3.5% in the plane and −2.7% along its normal", "values": {"valence_offset_eV": -0.28, "conduction_offset_eV": -0.85, "work_of_separation_J_per_m2": 1.47, "shortest_distance_across_A": 2.33, "interface_dipole_eV": -0.99, "alignment": "staggered (type II), with the lower conduction edge in TiCoSb and the higher valence edge in As₂Se₃"}, "standard_errors": {}, "definitions": {"valence_offset_eV": "The film's valence edge less the substrate's.", "conduction_offset_eV": "The film's conduction edge less the substrate's.", "work_of_separation_J_per_m2": "The energy to part the interface into two relaxed slabs, with the film still strained.", "shortest_distance_across_A": "The shortest distance between an atom of the substrate and one of the film.", "interface_dipole_eV": "How far joining raises the film's levels against the substrate's, from where a common vacuum level puts them."}, "search": ["the learned potential PET-MAD, with D3's dispersion, relaxed 32 placings, and has a work of separation of 1.61 J/m² for this one", "As₂Se₃ ends, before relaxing and in one cell of its face, in Se₂, As₂Se at 1.0 Å, As₂Se at 2.2 Å, Se₂ at 3.0 Å", "TiCoSb ends, before relaxing and in one cell of its face, in TiCoSb, TiCoSb at 2.1 Å"], "other_endings": [], "bonding": "shortest distance across 2.33 Å (Co–Se, the film's atom first); contacts within 1.17 times their covalent radii and 0.7 Å of both atoms' shortest: Co–Se 3.8 per nm² at 2.33–2.36 Å, Ti–Se 7.7 per nm² at 2.56–2.65 Å", "structure": {"cell_A": [[4.306, 0.0, 0.0], [-0.109, 12.122, 0.0], [0.0, 0.0, 60.48]], "symbols": "Se Se As As Se Se As As Se Se Se Se As As Se Se As As Se Se Se Se As As Se Se As As Se Se Se Se As As Se Se As As Se Se Se Se As As Se Se As As Se Se Ti Co Sb Ti Co Sb Ti Co Sb Ti Co Sb Ti Co Sb Ti Co Sb Ti Co Sb Ti Co Sb Ti Co Sb Ti Co Sb Ti Co Sb Ti Co Sb Ti Co Sb Ti Co Sb Ti Co Sb Ti Co Sb Ti Co Sb Ti Co Sb Ti Co Sb Ti Co Sb Ti Co Sb Ti Co Sb", "substrate_atoms": 50, "positions_from_the_learned_potential_A": [[2.31, 10.37, 7.55], [2.38, 4.96, 7.7], [3.85, 12.05, 8.4], [3.94, 3.3, 8.54], [0.33, 7.64, 8.6], [2.53, 1.57, 9.54], [1.75, 9.35, 9.63], [1.75, 6.02, 9.75], [0.17, 11.0, 10.46], [0.22, 4.33, 10.63], [4.12, 7.92, 12.53], [4.18, 1.18, 12.82], [2.62, 6.2, 13.38], [2.61, 2.86, 13.6], [1.81, 10.65, 13.64], [4.01, 4.59, 14.61], [0.4, 8.92, 14.65], [0.52, 0.13, 14.87], [1.97, 7.25, 15.43], [2.02, 1.86, 15.72], [2.17, 10.26, 17.52], [2.23, 4.88, 17.81], [3.68, 11.99, 18.37], [3.8, 3.2, 18.59], [0.18, 7.53, 18.64], [2.39, 1.47, 19.6], [1.59, 9.26, 19.64], [1.58, 5.93, 19.86], [0.02, 10.94, 20.42], [0.07, 4.2, 20.71], [4.12, 7.92, 22.51], [4.18, 1.18, 22.8], [2.62, 6.2, 23.36], [2.61, 2.86, 23.58], [1.81, 10.65, 23.63], [4.01, 4.59, 24.59], [0.4, 8.92, 24.63], [0.52, 0.13, 24.85], [1.97, 7.25, 25.41], [2.02, 1.86, 25.7], [2.27, 10.46, 27.59], [2.03, 4.93, 27.91], [3.47, 12.03, 29.0], [3.55, 3.59, 28.95], [-0.01, 7.67, 28.49], [2.01, 1.64, 29.3], [1.11, 9.54, 29.49], [1.88, 7.2, 29.93], [3.26, 11.21, 31.45], [3.48, 4.77, 31.24], [1.24, 4.67, 52.63], [3.35, 9.19, 52.59], [1.21, 7.74, 52.93], [3.36, 7.79, 50.86], [1.23, 6.17, 50.8], [3.39, 4.77, 50.75], [1.24, 4.74, 48.77], [3.36, 9.25, 48.76], [1.21, 7.8, 48.81], [3.36, 7.78, 46.8], [1.23, 6.23, 46.8], [3.39, 4.78, 46.8], [1.24, 4.75, 44.79], [3.35, 9.26, 44.79], [1.21, 7.81, 44.79], [3.36, 7.78, 42.78], [1.23, 6.23, 42.78], [3.39, 4.78, 42.78], [1.24, 4.75, 40.77], [3.35, 9.26, 40.77], [1.21, 7.81, 40.77], [3.36, 7.78, 38.76], [1.23, 6.23, 38.76], [3.39, 4.78, 38.76], [1.25, 4.76, 36.78], [3.35, 9.24, 36.8], [1.2, 7.79, 36.73], [3.35, 7.8, 34.7], [1.24, 6.23, 34.66], [3.41, 4.8, 34.82], [1.28, 4.65, 32.78], [3.34, 9.32, 32.86], [1.18, 7.9, 32.67], [1.18, 10.73, 52.63], [3.41, 3.13, 52.59], [1.26, 1.68, 52.93], [3.42, 1.73, 50.86], [1.29, 0.11, 50.8], [3.33, 10.84, 50.75], [1.18, 10.8, 48.77], [3.41, 3.19, 48.76], [1.26, 1.73, 48.81], [3.42, 1.72, 46.8], [1.28, 0.17, 46.8], [3.33, 10.84, 46.8], [1.18, 10.82, 44.79], [3.41, 3.2, 44.79], [1.26, 1.75, 44.79], [3.42, 1.72, 42.78], [1.28, 0.17, 42.78], [3.33, 10.84, 42.78], [1.18, 10.82, 40.77], [3.41, 3.2, 40.77], [1.26, 1.75, 40.77], [3.42, 1.72, 38.76], [1.28, 0.17, 38.76], [3.33, 10.84, 38.76], [1.18, 10.8, 36.8], [3.41, 3.21, 36.8], [1.26, 1.75, 36.77], [3.42, 1.72, 34.79], [1.27, 0.13, 34.78], [3.32, 10.84, 34.84], [1.14, 10.91, 32.82], [3.44, 3.18, 32.96], [1.28, 1.76, 32.78]], "relaxed_positions_A": [[2.31, 10.37, 7.55], [2.38, 4.96, 7.7], [3.85, 12.05, 8.4], [3.94, 3.3, 8.54], [0.33, 7.64, 8.6], [2.53, 1.57, 9.54], [1.75, 9.35, 9.63], [1.75, 6.02, 9.75], [0.17, 11.0, 10.46], [0.22, 4.33, 10.63], [4.12, 7.92, 12.53], [4.18, 1.18, 12.82], [2.62, 6.2, 13.38], [2.61, 2.86, 13.6], [1.81, 10.65, 13.64], [4.01, 4.59, 14.61], [0.4, 8.92, 14.65], [0.52, 0.13, 14.87], [1.97, 7.25, 15.43], [2.02, 1.86, 15.72], [2.17, 10.26, 17.52], [2.23, 4.88, 17.81], [3.68, 11.99, 18.37], [3.8, 3.2, 18.59], [0.18, 7.53, 18.64], [2.39, 1.47, 19.6], [1.59, 9.26, 19.64], [1.58, 5.93, 19.86], [0.02, 10.94, 20.42], [0.07, 4.2, 20.71], [4.12, 7.92, 22.51], [4.18, 1.18, 22.8], [2.62, 6.2, 23.36], [2.61, 2.86, 23.58], [1.81, 10.65, 23.63], [4.01, 4.59, 24.59], [0.4, 8.92, 24.63], [0.52, 0.13, 24.85], [1.97, 7.25, 25.41], [2.02, 1.86, 25.7], [2.23, 10.5, 27.52], [2.03, 4.89, 27.88], [3.46, 12.02, 28.96], [3.52, 3.56, 28.93], [-0.07, 7.65, 28.36], [2.0, 1.63, 29.43], [1.05, 9.52, 29.36], [1.84, 7.21, 29.79], [3.26, 11.13, 31.42], [3.48, 4.76, 31.25], [1.25, 4.66, 52.65], [3.36, 9.18, 52.62], [1.21, 7.73, 52.96], [3.37, 7.78, 50.88], [1.24, 6.16, 50.83], [3.4, 4.76, 50.78], [1.24, 4.73, 48.8], [3.36, 9.24, 48.79], [1.22, 7.79, 48.84], [3.37, 7.77, 46.82], [1.24, 6.22, 46.82], [3.4, 4.77, 46.82], [1.25, 4.74, 44.82], [3.36, 9.25, 44.81], [1.22, 7.8, 44.81], [3.37, 7.77, 42.81], [1.24, 6.22, 42.81], [3.4, 4.77, 42.81], [1.25, 4.74, 40.8], [3.36, 9.25, 40.8], [1.22, 7.8, 40.8], [3.37, 7.77, 38.79], [1.24, 6.22, 38.79], [3.4, 4.77, 38.79], [1.25, 4.73, 36.8], [3.36, 9.25, 36.81], [1.21, 7.78, 36.76], [3.36, 7.78, 34.72], [1.25, 6.2, 34.71], [3.42, 4.78, 34.84], [1.3, 4.73, 32.76], [3.36, 9.28, 32.89], [1.2, 7.84, 32.69], [1.19, 10.72, 52.65], [3.42, 3.12, 52.62], [1.27, 1.67, 52.96], [3.42, 1.72, 50.88], [1.29, 0.09, 50.83], [3.34, 10.83, 50.78], [1.19, 10.79, 48.8], [3.42, 3.18, 48.79], [1.27, 1.72, 48.84], [3.43, 1.71, 46.82], [1.29, 0.16, 46.82], [3.34, 10.83, 46.82], [1.19, 10.8, 44.82], [3.42, 3.19, 44.81], [1.27, 1.74, 44.81], [3.43, 1.71, 42.81], [1.29, 0.16, 42.81], [3.34, 10.83, 42.81], [1.19, 10.8, 40.8], [3.42, 3.19, 40.8], [1.27, 1.74, 40.8], [3.43, 1.71, 38.79], [1.29, 0.16, 38.79], [3.34, 10.83, 38.79], [1.18, 10.78, 36.8], [3.42, 3.19, 36.82], [1.27, 1.73, 36.79], [3.44, 1.69, 34.8], [1.28, 0.13, 34.75], [3.32, 10.83, 34.84], [1.15, 10.78, 32.83], [3.45, 3.18, 32.96], [1.29, 1.84, 32.83]], "largest_force_eV_per_A": 0.075}, "notes_on_the_results": {"warnings": ["Alone, the slab of TiCoSb has states deep in its gap, as a face that isn't fully reconstructed does. Its bare levels, the dipole and the work may therefore be far from a real surface's, and so may the line-up where the crystals hardly bond.", "The joined cell has next to no gap in r²SCAN, so the offsets depend on how the states there are filled.", "The joined cell has rearranged, moving an atom of Se in As₂Se₃ by 1.5 Å, and another search could end elsewhere.", "The crystals have begun to react or mix, and the values include that. These atoms have lost at least half of their shortest bonds to their own crystal, and are bonded to the other: 2 Se of As₂Se₃ (from As to Co)."]}, "run_times": ["structure search with the learned potential PET-MAD and D3 (116 atoms): 234 s on 16 vCPUs (AMD EPYC).", "r²SCAN+rVV10 potentials and edges of a bulk crystal in our DFT code, 2 runs (3 to 20 atoms): 7 to 10 s each on 16 vCPUs (AMD EPYC, Intel Xeon).", "HSE06 band edges of a bulk crystal in our DFT code, 2 runs (3 to 20 atoms): 9 to 35 s each on 16 vCPUs (AMD EPYC).", "r²SCAN+rVV10 relaxation of a slab in our DFT code, 3 runs (50 to 116 atoms): 92 to 1,470 s each on 16 vCPUs (AMD EPYC, Intel Xeon).", "r²SCAN+rVV10 single point of a slab in our DFT code, 3 runs (50 to 116 atoms): 38 to 462 s each on 16 vCPUs (AMD EPYC, Intel Xeon)."]}